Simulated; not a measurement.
{"material": "P4/mmm TiAl(110) on Fm-3m NaF(100)", "family": "metals on semiconductors and insulators", "design": {"substrate": "NaF", "film": "TiAl", "fit": 1}, "method": "One abrupt interface between two stoichiometric slabs in vacuum, at 0 K, with the film strained to the substrate. Indices are on the axes of each space group's standard setting. Each crystal was relaxed beforehand in r²SCAN+rVV10 in VASP. The learned potential PET-MAD ranked its faces and endings, and with D3 chose the arrangement, and but for magnetic metals and some other magnets set the film's thinning and inner displacements and each slab's far face, which DFT holds as they are. r²SCAN+rVV10 in our DFT code (PAW, 480 eV, dipole correction) relaxed up to 6 Å on each side of the interface, and the same atoms of each slab alone, for up to three pairs of endings. The values are those of the pair with the highest work of separation less the cost of its two cuts, which is the potential's less what the bare slabs gain in DFT. Band edges are those of the unstrained bulk crystals in HSE06, plus any spin–orbit shift from r²SCAN in VASP, lined up by the atoms' potentials in each slab's middle, and followed to the interface along any field there.", "check_against_measurements": {"summary": "The barriers were compared with published measurements on 249 pairs, whatever face was measured and with a pair's two barriers related by its measured gap, and were 0.45 eV off for electrons and 0.53 for holes (root mean square), with the largest misses on wide gaps. Their differences between two substrates under one metal beat predicting none, though for electrons only narrowly without the gaps of over 5 eV, but those between two metals on one substrate didn't: they were 0.44 eV off against 0.38, though 70% of those measured at 0.2 eV or more had the right sign. The works were compared with those of 62 pairs, mostly from liquid drops on ceramics or glass and then raised by 28% (the median by which the solid metals' calculated surface energies exceed their liquids' measured surface tensions), and were 0.76 J/m² too high on average, most of all on nitrides, SiC and diamond, and their differences were worse than predicting none (1.04 against 0.54 J/m²). The dipole is unchecked. Where two metals' barriers were calculated to differ by 0.65 eV or more, the measured difference was typically a third of that, so a ranking of metals is the calculation's, and may not hold in real contacts. The 25 electron barriers that were calculated at 0.6 eV or less, with 1.5 eV or more for holes, were 0.5 eV too low on average. About a fifth of the library was added after this comparison: most of its magnets, ordered alloys and semimetals, every crystal of over 24 atoms, and those with Pr, Nd or a noble gas. Eleven electron barriers with those metals, seven of them Cr's, were then 0.77 eV off, or 0.43 without Cr on BN, which was 2.2 eV too low. Three more were stopped unfinished.", "properties": {"electron barrier": {"bar": "missed, with an error in a change of substrate of 0.63 eV, against a bar of 0.40 and 1.31 for predicting no change", "least_change_taken_as_resolved": "0.65 eV"}, "hole barrier": {"bar": "missed, with an error in a change of substrate of 0.80 eV, against a bar of 0.40 and 1.71 for predicting no change", "least_change_taken_as_resolved": "0.8 eV"}}, "failed": {"a barrier's change between two metals on one substrate": "an error of 0.44 eV, against a bar of 0.40 and 0.38 for predicting no change", "work of separation": "an error in a change of 1.04 J/m², against a bar of 0.45 and 0.54 for predicting no change"}}, "known_limit": "Against measurements of liquid metals on crystals with a gap, this method's works of separation did worse than predicting no change. They are those of ideal, clean faces, and can be many times the measured ones, above all on diamond, SiC and nitrides. Our DFT code often warns that a k-mesh, which is shifted off Γ, lacks the crystal's symmetry. For 107 bulk crystals with that warning, the HSE06 gaps were within 0.1 eV of VASP's. Its effect on the slabs is untested.", "warnings": ["Nothing tests how far the two crystals would react in time, or whether this interface could be grown. Other faces, endings or oxygen contents can give very different values."], "substrate": {"formula": "NaF", "space_group": "Fm-3m", "lattice_lengths_A": [4.546, 4.546, 4.546], "face": "(100)", "cells_in_the_ending": 1, "outer_planes_before_relaxing": "NaF, NaF at 2.3 Å", "on_the_relaxed_bare_face": "each element's outermost atom lies at a depth of 0.0 Å for F and 0.0 Å for Na", "hse06_gap_eV": 8.84, "r2scan_rvv10_gap_without_spin_orbit_coupling_eV": 7.39, "spin_orbit_coupling_included": false, "bare_ionisation_energy_eV": 8.34, "bare_electron_affinity_eV": -0.49}, "film": {"formula": "TiAl", "space_group": "P4/mmm", "lattice_lengths_A": [2.806, 2.806, 4.061], "face": "(110)", "cells_in_the_ending": 1, "outer_planes_before_relaxing": "TiAl, TiAl at 2.0 Å", "on_the_relaxed_bare_face": "each element's outermost atom lies at a depth of 0.0 Å for Al and 0.0 Å for Ti", "note": "The lattice lengths are the unstrained crystal's, and the bare levels the strained film's.", "bare_work_function_eV": 4.14}, "fit": "5 cells of TiAl(110) on 8 of NaF(100), with [1-1-2] along [001], in 82.7 Å² and 188 atoms; the film is strained by +2.5% and +0.1% in the plane and −1.2% along its normal", "values": {"electron_barrier_eV": 2.53, "hole_barrier_eV": 6.31, "work_of_separation_J_per_m2": 0.38, "shortest_distance_across_A": 2.05, "interface_dipole_eV": 2.11}, "standard_errors": {}, "definitions": {"electron_barrier_eV": "The substrate's conduction edge less the Fermi level.", "hole_barrier_eV": "The Fermi level less the substrate's valence edge.", "work_of_separation_J_per_m2": "The energy to part the interface into two relaxed slabs, with the film still strained.", "shortest_distance_across_A": "The shortest distance between an atom of the substrate and one of the film.", "interface_dipole_eV": "How far joining raises the film's levels against the substrate's, from where a common vacuum level puts them."}, "search": ["the learned potential PET-MAD, with D3's dispersion, relaxed 32 placings, and has a work of separation of 0.71 J/m² for this one", "NaF ends, before relaxing and in one cell of its face, in NaF, NaF at 2.3 Å", "TiAl ends, before relaxing and in one cell of its face, in TiAl, TiAl at 2.0 Å", "TiAl's (110) is (100) on the fcc-like axes that are often used for it"], "other_endings": [], "bonding": "shortest distance across 2.05 Å (Ti–F, the film's atom first); contacts within 1.17 times their covalent radii and 0.7 Å of both atoms' shortest: Ti–F 2.4 per nm² at 2.05 Å, Al–Na 1.2 per nm² at 3.06 Å, Ti–Na 6.0 per nm² at 3.45–3.76 Å", "structure": {"cell_A": [[6.429, 6.429, 0.0], [-6.429, 6.429, 0.0], [0.0, 0.0, 43.2]], "symbols": "Na F Na F Na F Na F Na F Na F Na F Na F Na F Na F Na F Na F Na F Na F Na F Na F Na F Na F Na F Na F Na F Na F Na F Na F Na F Na F Na F Na F Na F Na F Na F Na F Na F Na F Na F Na F Na F Na F Na F Na F Na F Na F Na F Na F Na F Na F Na F Na F Na F Na F Na F Na F Na F Na F Na F Na F Na F Na F Na F Na F Na F Na F Na F Na F Ti Al Ti Al Ti Al Ti Al Ti Al Ti Al Ti Al Ti Al Ti Al Ti Al Ti Al Ti Al Ti Al Ti Al Ti Al Ti Al Ti Al Ti Al Ti Al Ti Al Ti Al Ti Al Ti Al Ti Al Ti Al Ti Al Ti Al Ti Al Ti Al Ti Al", "substrate_atoms": 128, "positions_from_the_learned_potential_A": [[-1.61, 4.82, 7.23], [-3.21, 3.21, 7.19], [0.01, 6.43, 9.5], [-1.6, 4.83, 9.51], [-1.61, 4.82, 11.8], [-3.21, 6.43, 11.8], [-3.21, 3.21, 14.07], [-1.61, 4.82, 14.07], [-1.61, 4.82, 16.34], [-0.0, 3.21, 16.34], [-3.21, 3.21, 18.61], [-1.6, 4.84, 18.69], [-1.63, 4.84, 20.9], [-3.22, 3.22, 21.04], [-3.21, 3.22, 23.41], [-1.97, 5.07, 24.08], [-1.61, 8.03, 7.23], [-3.21, 6.43, 7.19], [0.01, 9.65, 9.5], [-1.6, 8.04, 9.51], [-1.61, 8.04, 11.8], [3.21, 3.21, 11.8], [-3.21, 6.43, 14.07], [-1.61, 8.04, 14.07], [-1.61, 8.04, 16.34], [-0.0, 6.43, 16.34], [-3.22, 6.44, 18.6], [-1.58, 8.03, 18.69], [-1.59, 8.06, 20.9], [-3.14, 6.47, 21.03], [-3.41, 6.52, 23.31], [-1.36, 8.45, 24.1], [-4.82, 8.03, 7.23], [-6.43, 6.43, 7.19], [-3.21, 9.65, 9.5], [-4.81, 8.04, 9.51], [1.61, 1.61, 11.8], [-0.0, 3.21, 11.8], [0.0, 0.0, 14.07], [1.61, 1.61, 14.07], [1.61, 1.61, 16.34], [-3.21, 6.43, 16.34], [0.0, 0.0, 18.57], [1.61, 1.62, 18.65], [1.59, 1.63, 20.87], [-0.0, 0.0, 20.85], [-0.0, 0.01, 23.07], [1.59, 1.65, 23.05], [1.61, 4.82, 7.23], [0.0, 3.21, 7.19], [3.22, 6.43, 9.5], [1.61, 4.83, 9.51], [1.61, 4.82, 11.8], [-0.0, 6.43, 11.8], [0.0, 3.21, 14.07], [1.61, 4.82, 14.07], [1.61, 4.82, 16.34], [3.21, 3.21, 16.34], [-0.01, 3.21, 18.6], [1.59, 4.83, 18.69], [1.58, 4.8, 20.9], [-0.04, 3.29, 21.03], [-0.08, 3.01, 23.31], [1.37, 4.43, 24.09], [1.61, 8.03, 7.23], [0.0, 6.43, 7.19], [-3.21, 3.22, 9.5], [1.61, 8.04, 9.51], [1.61, 8.04, 11.8], [-0.0, 9.64, 11.8], [0.0, 6.43, 14.07], [1.61, 8.04, 14.07], [1.61, 8.04, 16.34], [3.21, 6.43, 16.34], [0.0, 6.43, 18.56], [1.6, 8.02, 18.69], [1.63, 8.02, 20.9], [-0.0, 6.43, 21.4], [0.0, 6.43, 23.68], [1.98, 7.81, 24.09], [1.61, 11.25, 7.23], [0.0, 9.64, 7.19], [-3.21, 6.43, 9.5], [-4.81, 4.83, 9.51], [1.61, 11.25, 11.8], [0.0, 0.0, 11.8], [-0.0, 9.64, 14.07], [-4.82, 4.82, 14.07], [1.61, 11.25, 16.34], [-3.21, 3.21, 16.34], [0.01, 9.65, 18.6], [-4.8, 4.82, 18.65], [-4.81, 4.84, 20.87], [0.04, 9.58, 21.03], [0.08, 9.87, 23.31], [-4.78, 4.86, 23.05], [-1.61, 11.25, 7.23], [-3.21, 9.64, 7.19], [-6.42, 6.43, 9.5], [-1.6, 11.25, 9.51], [4.82, 4.82, 11.8], [3.21, 6.43, 11.8], [3.21, 3.21, 14.07], [4.82, 4.82, 14.07], [4.82, 4.82, 16.34], [-0.0, 9.64, 16.34], [3.21, 3.21, 18.6], [-1.61, 11.24, 18.65], [-1.6, 11.24, 20.87], [3.21, 3.22, 21.04], [3.21, 3.22, 23.4], [-1.59, 11.22, 23.05], [4.82, 8.03, 7.23], [3.22, 6.43, 7.19], [0.01, 3.22, 9.5], [-1.6, 1.61, 9.51], [4.82, 8.04, 11.8], [-3.21, 3.21, 11.8], [3.21, 6.43, 14.07], [4.82, 8.04, 14.07], [-1.61, 1.61, 16.34], [6.43, 6.43, 16.34], [3.22, 6.42, 18.6], [4.81, 8.04, 18.65], [4.8, 8.02, 20.87], [3.14, 6.39, 21.03], [3.41, 6.36, 23.31], [4.77, 8.01, 23.06], [-4.49, 5.79, 36.0], [-0.63, 10.93, 36.01], [-2.55, 5.15, 34.05], [1.3, 10.29, 34.1], [-4.48, 5.79, 32.12], [-3.2, 3.22, 32.12], [-2.56, 5.14, 30.2], [1.3, 10.29, 30.18], [-4.48, 5.78, 28.25], [-3.2, 3.22, 28.15], [-2.44, 5.15, 26.13], [1.29, 10.33, 26.34], [0.66, 8.36, 36.0], [-1.92, 7.08, 36.01], [2.59, 7.72, 34.05], [0.02, 6.43, 34.1], [0.66, 8.36, 32.12], [1.94, 5.79, 32.12], [2.59, 7.73, 30.2], [0.01, 6.43, 30.16], [0.67, 8.39, 28.26], [1.97, 5.79, 28.22], [2.46, 7.73, 26.13], [0.01, 6.44, 26.57], [-0.63, 4.51, 36.0], [-3.2, 3.22, 36.01], [1.3, 3.86, 34.05], [-1.27, 2.58, 34.1], [-0.63, 4.51, 32.12], [0.66, 1.93, 32.12], [1.31, 3.86, 30.2], [-1.27, 2.58, 30.18], [-0.64, 4.48, 28.26], [0.67, 1.96, 28.2], [1.3, 3.99, 26.14], [-1.26, 2.55, 26.34], [4.51, 7.08, 36.0], [1.94, 5.79, 36.01], [-6.41, 6.43, 34.05], [3.87, 5.15, 34.1], [4.52, 7.08, 32.12], [-0.63, 10.93, 32.12], [-6.41, 6.44, 30.18], [3.87, 5.14, 30.17], [4.52, 7.09, 28.25], [-0.65, 10.91, 28.2], [-6.41, 6.44, 26.4], [3.89, 5.17, 26.35], [-3.2, 9.65, 36.0], [0.66, 1.93, 36.01], [-1.27, 9.0, 34.05], [-3.84, 7.72, 34.1], [-3.2, 9.65, 32.12], [-1.91, 7.08, 32.12], [-1.28, 9.01, 30.19], [-3.84, 7.73, 30.17], [-3.2, 9.65, 28.21], [-1.94, 7.08, 28.22], [-1.28, 8.89, 26.14], [-3.87, 7.7, 26.35]], "relaxed_positions_A": [[-1.61, 4.82, 7.23], [-3.21, 3.21, 7.19], [0.01, 6.43, 9.5], [-1.6, 4.83, 9.51], [-1.61, 4.82, 11.8], [-3.21, 6.43, 11.8], [-3.21, 3.21, 14.07], [-1.61, 4.82, 14.07], [-1.61, 4.82, 16.34], [0.0, 3.21, 16.34], [-3.21, 3.21, 18.63], [-1.61, 4.83, 18.63], [-1.62, 4.83, 20.87], [-3.21, 3.21, 20.98], [-3.21, 3.22, 23.43], [-2.04, 5.01, 24.22], [-1.61, 8.03, 7.23], [-3.21, 6.43, 7.19], [0.01, 9.65, 9.5], [-1.6, 8.04, 9.51], [-1.61, 8.04, 11.8], [3.21, 3.21, 11.8], [-3.21, 6.43, 14.07], [-1.61, 8.04, 14.07], [-1.61, 8.04, 16.34], [0.0, 6.43, 16.34], [-3.21, 6.45, 18.64], [-1.59, 8.03, 18.65], [-1.6, 8.07, 21.02], [-3.17, 6.43, 20.94], [-3.32, 6.57, 23.3], [-1.5, 8.1, 23.27], [-4.82, 8.03, 7.23], [-6.43, 6.43, 7.19], [-3.21, 9.65, 9.5], [-4.81, 8.04, 9.51], [1.61, 1.61, 11.8], [0.0, 3.21, 11.8], [0.0, 0.0, 14.07], [1.61, 1.61, 14.07], [1.61, 1.61, 16.34], [-3.21, 6.43, 16.34], [0.0, 0.0, 18.6], [1.61, 1.61, 18.61], [1.6, 1.63, 20.86], [0.0, 0.0, 20.82], [0.0, 0.0, 23.08], [1.57, 1.63, 23.02], [1.61, 4.82, 7.23], [0.0, 3.21, 7.19], [3.22, 6.43, 9.5], [1.61, 4.83, 9.51], [1.61, 4.82, 11.8], [0.0, 6.43, 11.8], [0.0, 3.21, 14.07], [1.61, 4.82, 14.07], [1.61, 4.82, 16.34], [3.21, 3.21, 16.34], [-0.0, 3.22, 18.64], [1.59, 4.83, 18.65], [1.6, 4.79, 21.02], [-0.06, 3.26, 20.94], [-0.01, 3.08, 23.33], [1.5, 4.76, 23.27], [1.61, 8.03, 7.23], [0.0, 6.43, 7.19], [-3.21, 3.22, 9.5], [1.61, 8.04, 9.51], [1.61, 8.04, 11.8], [0.0, 9.64, 11.8], [0.0, 6.43, 14.07], [1.61, 8.04, 14.07], [1.61, 8.04, 16.34], [3.21, 6.43, 16.34], [0.0, 6.43, 18.67], [1.61, 8.03, 18.63], [1.62, 8.02, 20.87], [0.0, 6.43, 21.1], [0.0, 6.43, 23.53], [2.05, 7.84, 24.23], [1.61, 11.25, 7.23], [0.0, 9.64, 7.19], [-3.21, 6.43, 9.5], [-4.81, 4.83, 9.51], [1.61, 11.25, 11.8], [0.0, 0.0, 11.8], [0.0, 9.64, 14.07], [-4.82, 4.82, 14.07], [1.61, 11.25, 16.34], [-3.21, 3.21, 16.34], [0.0, 9.64, 18.64], [-4.81, 4.82, 18.62], [-4.81, 4.84, 20.89], [0.06, 9.6, 20.94], [0.01, 9.78, 23.33], [-4.79, 4.82, 23.06], [-1.61, 11.25, 7.23], [-3.21, 9.64, 7.19], [-6.42, 6.43, 9.5], [-1.6, 11.25, 9.51], [4.82, 4.82, 11.8], [3.21, 6.43, 11.8], [3.21, 3.21, 14.07], [4.82, 4.82, 14.07], [4.82, 4.82, 16.34], [0.0, 9.64, 16.34], [3.21, 3.21, 18.64], [-1.61, 11.24, 18.61], [-1.6, 11.23, 20.86], [3.22, 3.21, 20.91], [3.22, 3.21, 23.31], [-1.57, 11.22, 23.02], [4.82, 8.03, 7.23], [3.22, 6.43, 7.19], [0.01, 3.22, 9.5], [-1.6, 1.61, 9.51], [4.82, 8.04, 11.8], [-3.21, 3.21, 11.8], [3.21, 6.43, 14.07], [4.82, 8.04, 14.07], [-1.61, 1.61, 16.34], [6.43, 6.43, 16.34], [3.21, 6.41, 18.64], [4.81, 8.04, 18.62], [4.81, 8.02, 20.89], [3.17, 6.43, 20.94], [3.32, 6.29, 23.3], [4.79, 8.04, 23.06], [-4.5, 5.79, 36.17], [-0.64, 10.93, 36.18], [-2.57, 5.14, 34.22], [1.29, 10.29, 34.27], [-4.5, 5.79, 32.29], [-3.21, 3.22, 32.29], [-2.57, 5.13, 30.36], [1.29, 10.29, 30.34], [-4.49, 5.77, 28.41], [-3.21, 3.22, 28.27], [-2.44, 5.12, 26.24], [1.28, 10.33, 26.45], [0.64, 8.36, 36.17], [-1.93, 7.07, 36.18], [2.58, 7.71, 34.22], [0.0, 6.43, 34.27], [0.65, 8.36, 32.29], [1.93, 5.79, 32.29], [2.58, 7.73, 30.36], [0.0, 6.43, 30.33], [0.66, 8.4, 28.41], [1.94, 5.81, 28.35], [2.45, 7.74, 26.24], [0.0, 6.43, 26.6], [-0.64, 4.5, 36.17], [-3.21, 3.22, 36.18], [1.29, 3.86, 34.22], [-1.28, 2.57, 34.27], [-0.64, 4.5, 32.29], [0.65, 1.93, 32.29], [1.28, 3.85, 30.36], [-1.29, 2.57, 30.34], [-0.65, 4.47, 28.41], [0.66, 1.93, 28.37], [1.31, 3.87, 26.48], [-1.27, 2.53, 26.45], [4.5, 7.07, 36.17], [1.93, 5.79, 36.18], [-6.42, 6.43, 34.22], [3.86, 5.14, 34.27], [4.5, 7.07, 32.29], [-0.64, 10.93, 32.29], [-6.43, 6.43, 30.35], [3.86, 5.15, 30.34], [4.5, 7.09, 28.41], [-0.65, 10.94, 28.37], [-6.42, 6.43, 26.53], [3.85, 5.16, 26.47], [-3.21, 9.64, 36.17], [0.64, 1.93, 36.18], [-1.28, 9.0, 34.22], [-3.85, 7.72, 34.27], [-3.21, 9.65, 32.29], [-1.93, 7.07, 32.29], [-1.28, 9.01, 30.36], [-3.85, 7.71, 30.34], [-3.21, 9.65, 28.42], [-1.94, 7.05, 28.36], [-1.3, 8.99, 26.48], [-3.84, 7.7, 26.47]], "largest_force_eV_per_A": 0.073}, "run_times": ["structure search with the learned potential PET-MAD and D3 (188 atoms): 329 s on 16 vCPUs (AMD EPYC).", "r²SCAN+rVV10 potentials and edges of a bulk crystal in our DFT code (2 atoms): 4 s on 16 vCPUs (AMD EPYC).", "HSE06 band edges of a bulk crystal in our DFT code (2 atoms): 6 s on 16 vCPUs (AMD EPYC).", "r²SCAN+rVV10 relaxation of a slab in our DFT code (188 atoms): 2,522 s on 16 vCPUs (Intel Xeon).", "r²SCAN+rVV10 single point of a slab in our DFT code, 3 runs (60 to 188 atoms): 35 to 878 s each on 16 vCPUs (Intel Xeon).", "r²SCAN+rVV10 relaxation of a slab in our DFT code, 2 runs (60 to 128 atoms): 54 to 104 s each on 16 vCPUs (Intel Xeon)."]}